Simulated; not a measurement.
{"formula": "KScP2S6", "space_group": "Fdd2", "property": "band gap", "method": {"name": "HSE06, without phonons or spin–orbit coupling, but for the values that name the coupling", "program": "dft", "known_error": "In our tests on 150 semiconductors to which it gave 1 to 4 eV, HSE06 missed the measured gap by 0.3 eV on average, and was up to about 1 eV too narrow in ionic ones."}, "notes": ["HSE06's band edges were sought on its k-mesh, at points where the ground state's bands lie at or near their edges, and where its own levels pointed to a narrower gap. So a place that symmetry doesn't fix is usually taken from those bands, and is only rough.", "Coordinates of k are in the reciprocal axes of the conventional cell."], "values": {"band_gap_eV": 3.78, "gap_type": "indirect", "valence_top_at": "near k = (0.4, 0.4, 0)", "conduction_bottom_at": "near k = (0.65, 0, 0)", "least_direct_gap_eV": 3.81, "least_direct_gap_at": "near k = (0.5, 0.25, 0)", "band_gap_with_spin_orbit_eV": 3.78}, "structure": {"cell": {"a": 8.924, "b": 11.044, "c": 22.148}, "sites": [["K", "8a", 0, 0, 0], ["Sc", "8a", 0, 0, 0.3417], ["P", "16b", 0.1023, 0.439, 0.6791], ["S", "16b", 0.0097, 0.2337, 0.3601], ["S", "16b", 0.0303, 0.2668, 0.6665], ["S", "16b", 0.0482, 0.2183, 0.5104]], "relaxed_in": "r²SCAN+rVV10", "starting_structure": "a guess, made by putting other elements into another crystal's structure, and relaxing or resizing it with learned potentials"}, "ground_state": {"method": "r²SCAN+rVV10", "program": "dft", "energy_above_hull_meV_per_atom": 0, "band_gap_eV": 2.98, "magnetic_order": "none"}, "notes_on_the_results": {"notes": ["At their nearest, the two edges' k-points lie 0.29 Å⁻¹ apart.", "Spin–orbit coupling doesn't change the gap in r²SCAN on this structure, and so is taken not to change HSE06's."]}, "run_times": {"this_property": ["HSE06 single point with band energies (20 atoms, 25 k-points, bands at 6 k-points): 37 s on 32 vCPUs (Intel Xeon).", "r²SCAN single point (20 atoms, 25 k-points): 17 s on 4 vCPUs (Intel Xeon).", "r²SCAN single point (20 atoms, 96 k-points): 6 s on 16 vCPUs (AMD EPYC).", "r²SCAN single point with band energies, 2 runs (20 atoms, 25 k-points): 6 s (bands at 30 k-points) and 9 s (bands at 29 k-points) on 16 vCPUs (AMD EPYC).", "r²SCAN+SOC single point with band energies (20 atoms, 25 k-points, with a search for the band edges over many further k-points): 43 s on 16 vCPUs (AMD EPYC).", "Together these used 38 vCPU-minutes.", "Of these, the runs added for a study of the band edges with spin–orbit coupling (methods run: r²SCAN, r²SCAN+SOC) used 18 vCPU-minutes.", "A calculation may also rest on runs that weren't added for it."]}}